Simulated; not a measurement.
{"reaction": "TiF4 + GeH2 → Ti(GeH2F)F3", "what": "Insertion in the gas: GeH2 inserts into the Ti–F bond.", "about": "One reaction of two uncharged molecules in the gas. The first is a precursor for atomic layer or chemical vapour deposition, a fragment of one or the product of its earlier exchanges, and the other a co-reactant, etchant, by-product or radical that it may meet. Such reactions run where doses overlap, and are only analogues of those on a surface. The reaction was listed by rule, so the same pair may react faster in another way, and its molecules may never have been made. Each is taken as a monomer, though some, such as BH3 and many of Al's, dimerise. Formulas show which atoms are joined, and no multiple bonds.", "method": {"program": "PySCF 2.15.1, in Gaussian basis sets with density fitting. Elements beyond Kr have scalar-relativistic core potentials, and lighter ones no relativity.", "search": "The learned potential OrbMol-v2 searched each molecule's shapes, conformers and spins. It sought the path from random guesses with the bonds half made, and by drawing the free molecules together, and followed each saddle down on both sides. Isomers of one complex are taken to interconvert freely.", "structures": "The lowest few forms of each molecule and the lowest path's saddles were relaxed in ωB97X-D3(BJ), in def2-TZVP with def2-SVP on C and H. So were that path's intermediates, and the reactants' complex and the deepest one where the potential binds them by over 34 kJ/mol, in one whole spin. That functional also gave the harmonic vibrations (by finite differences), the dipoles, the Mayer bond orders and the Hirshfeld charges, whose free atoms are spherical, spin-restricted Hartree–Fock ones.", "energies": "Single points on those structures in def2-TZVPD, with no counterpoise correction. ωB97M-V is the main method, and each molecule has the spin that is lowest in it. Open shells are unrestricted, and so is a singlet saddle, pair's complex or molecule with a partly filled d shell, where ωB97X-D3(BJ) finds that lower. Those states were tested for stability only in that functional, from which the others start. The d⁰ molecules of Cr, Ru and Os were tested too, unless a doubt says otherwise, but are taken as open shells only where all four functionals prefer that by 8 kJ/mol or more, since exact exchange favours it. Other singlet molecules are restricted and untested. r²SCAN has no exact exchange, and usually puts barriers too low. Spin–orbit coupling is left out, but for the levels of free O, OH and halogen atoms, which are from separate first-order PBE0 runs in our DFT code.", "CCSD(T)": "On restricted Hartree–Fock orbitals with a frozen core, in def2-TZVPP, plus MP2's change on going to def2-QZVPP. It isn't extrapolated to a complete basis. Transition metals' outer s and p shells, and the d shells of Ga to Br and In to I, are correlated in these valence bases with no counterpoise correction, which overbinds their saddles and complexes (by up to 26 kJ/mol, or 39%, in a few tests in MP2).", "thermal_terms": "Ideal gases at 1 bar, of rigid rotors with unscaled harmonic vibrations, each in one conformer. The entropy of modes under about 100 cm⁻¹ is damped by Grimme's formula. All the methods share these terms."}, "known_errors": ["Against measurements on small molecules, ωB97M-V missed three of our five marks. Its reaction enthalpies are off by 7 kJ/mol on average (8%) in 27 cases with no transition metal, which passed, and by 20 (24%) in 14 with one, which missed. Its 16 rates of abstraction are off threefold on average, which passed. Its 12 other rates are off twentyfold, and their changes between like cases by 106%, which missed. The worst are its only two of transition metals: Ti(NMe2)4 with NH3 is ten million times too slow, for no known reason, and Fe(CO)4 with H2, which changes spin, 20,000 times too fast. Its 20 activation energies are off by 7 kJ/mol (42%), which missed. In that order CCSD(T), which lacks that Ti case, is off by 6%, 16%, elevenfold, eightfold and 21%. Four more cases have no calculated rate. Nearly all the rates are of silanes and germanes, and none is of Mo, W, Ru, Rh or Ir, nor of an exchange between centres, a silylation, an addition to an oxo or a transfer of O.", "In 47 random cases with a rate, most of them small, a separate search from other random starts gave one over ten times higher in 1 (2%), by 300,000 times, and over ten times lower in 2.", "DFT refines only the potential's lowest saddle for a stage, unless that fails. "], "molecules": {"TiF4": {"spin": "singlet", "reacting_bonds": ["Ti–F 1.74 Å, order 0.98"], "dipole_D": 0.0, "symmetry_number": 12}, "GeH2": {"spin": "singlet", "dipole_D": 0.05, "symmetry_number": 2}, "Ti(GeH2F)F3": {"spin": "singlet", "reacting_bonds": ["Ti–Ge 2.52 Å, order 0.87", "Ge–F 1.90 Å, order 0.54"], "dipole_D": 3.16, "symmetry_number": 1}}, "the_parted_bond_in_the_product": "Ti–F 2.09 Å, order 0.35", "reaction_enthalpy_at_298_K_kJ_mol": {"ωB97M-V": -42.6, "PW6B95-D3(BJ)": -50.4, "PBE0-D3(BJ)": -52.9, "r²SCAN-D4": -62.6, "CCSD(T)": -48.7, "range": "20.0 kJ/mol, 39% of their mean size", "signs": "agree"}, "of_which_zero_point_kJ_mol": 12.4, "reaction_entropy_at_298_K_J_mol_K": -137.9, "ωB97M-V_reaction_free_energy_at_1_bar_kJ_mol": {"100 °C": 9.2, "200 °C": 23.5, "300 °C": 37.5, "400 °C": 51.5}, "paths": [{"whole_spin": "singlet", "tries": 64, "path": "The lowest found, which DFT didn't confirm whole, so it has no rate. A lower one may exist.", "stages": [{"no_saddle_in_DFT": "On the potential the free reactants can fall together into the product with no barrier. ωB97X-D3(BJ) single points at 22 places on that approach, from +0 to -80 kJ/mol over those molecules in their lowest spins, rise by 13 kJ/mol, so there may be a barrier of up to about that, but a search from their top found no saddle of this reaction."}], "lowest_complexes_found": [{"what": "an intermediate with both the old and the new bonds, off the path that was found", "enthalpy_over_the_free_reactants_at_298_K_kJ_mol": {"ωB97M-V": -58.2, "PW6B95-D3(BJ)": -70.7, "PBE0-D3(BJ)": -63.7, "r²SCAN-D4": -75.6, "range": "17.4 kJ/mol, 26% of their mean size", "signs": "agree"}, "entropy_at_298_K_J_mol_K": -146.5, "parting": ["Ti–F 1.99 Å, order 0.44"], "forming": ["Ti–Ge 2.71 Å, order 0.45", "Ge–F 1.97 Å, order 0.45"], "other_bonds_between_the_two": ["Ti–H 2.08 Å, order 0.26", "Ti–H 2.08 Å, order 0.27"], "charge_on_the_first_reactants_atoms_e": -0.18}]}], "notes_on_the_results": {"doubts": ["In the product the parted bond is only 0.35 Å longer than it was, so some of it remains, as a bridge or as in a σ complex."]}, "run_times": ["search over shapes, conformers and spins, with the learned potential OrbMol-v2, 3 runs (3 to 8 atoms): 9 to 20 s each on 4 vCPUs (AMD EPYC, Intel Xeon).", "ωB97X-D3(BJ) relaxations and vibrations, and single points in four functionals, in PySCF, 2 runs (5 to 8 atoms): 105 to 1,226 s each on 8 vCPUs (AMD EPYC).", "ωB97X-D3(BJ) relaxations and vibrations, and single points in four functionals, in PySCF (3 atoms): 19 s on 4 vCPUs (AMD EPYC).", "search for a reaction's path, with the learned potential OrbMol-v2 (8 atoms): 77 s on 16 vCPUs (Intel Xeon).", "ωB97X-D3(BJ) single points along a path, and a saddle search from its top, in PySCF (8 atoms): 2,587 s on 8 vCPUs (Intel Xeon).", "ωB97X-D3(BJ) relaxation of a complex, its vibrations, and single points in four functionals, in PySCF (8 atoms): 909 s on 8 vCPUs (AMD EPYC).", "CCSD(T) in a triple-zeta basis, and MP2 in that and a quadruple-zeta one, in PySCF (5 atoms): 162 s on 8 vCPUs (AMD EPYC).", "CCSD(T) in a triple-zeta basis, and MP2 in that and a quadruple-zeta one, in PySCF (3 atoms): 7 s on 4 vCPUs (AMD EPYC).", "CCSD(T) in a triple-zeta basis, and MP2 in that and a quadruple-zeta one, in PySCF (8 atoms): 1,337 s on 16 vCPUs (AMD EPYC)."]}